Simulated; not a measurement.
{"material": "Pnna BiTaO₄(010) on P4₂/mnm SnO₂(101)", "family": "junctions of semiconductors and insulators", "design": {"substrate": "SnO2", "film": "BiTaO4", "fit": 1}, "method": "One abrupt interface between two stoichiometric slabs in vacuum, at 0 K, with the film strained to the substrate. Indices are on the axes of each space group's standard setting. Each crystal was relaxed beforehand in r²SCAN+rVV10 in VASP. The learned potential PET-MAD ranked its faces and endings, and with D3 chose the arrangement, and but for magnetic metals and some other magnets set the film's thinning and inner displacements and each slab's far face, which DFT holds as they are. r²SCAN+rVV10 in our DFT code (PAW, 480 eV, dipole correction) relaxed up to 6 Å on each side of the interface, and the same atoms of each slab alone, for up to three pairs of endings. The values are those of the pair with the highest work of separation less the cost of its two cuts, which is the potential's less what the bare slabs gain in DFT. Band edges are those of the unstrained bulk crystals in HSE06, plus any spin–orbit shift from r²SCAN in VASP, lined up by the atoms' potentials in each slab's middle, and followed to the interface along any field there.", "check_against_measurements": {"summary": "The valence offsets were compared with published measurements on 103 pairs, whatever face was measured, and the conduction offsets on 40, many of them derived from measured gaps. They were 0.91 and 0.93 eV off (root mean square). Half of the valence offsets were within 0.38 eV, but 19 missed by over 1 eV, and the worst by 3.9 eV. Sorted afterwards, those with a face that is said to be made neutral by a partly filled plane, or with a warning of a field, did no better than predicting no change, and those with a gap of over 6 eV were about 1.2 eV off. The work and the dipole are unchecked. About a fifth of the library was added after this comparison: most of its magnets, ordered alloys and semimetals, every crystal of over 24 atoms, and those with Pr, Nd or a noble gas.", "properties": {"valence offset": {"bar": "missed, with a mean error in a change of 0.92 eV, against a bar of 0.35 and 1.76 for predicting no change", "least_change_taken_as_resolved": "0.95 eV"}, "conduction offset": {"bar": "missed, with a mean error in a change of 0.70 eV, against a bar of 0.35 and 1.42 for predicting no change", "least_change_taken_as_resolved": "0.95 eV"}}}, "warnings": ["Nothing tests how far the two crystals would react in time, or whether this interface could be grown. Other faces, endings or oxygen contents can give very different values."], "caution": "Some of these results are doubtful; see the notes after them.", "substrate": {"formula": "SnO2", "space_group": "P4_2/mnm", "lattice_lengths_A": [4.752, 4.752, 3.205], "face": "(101)", "cells_in_the_ending": 1, "outer_planes_before_relaxing": "O₂, Sn₂ at 0.8 Å, O₂ at 1.6 Å, O₂ at 2.7 Å", "on_the_relaxed_bare_face": "each element's outermost atom lies at a depth of 0.0 Å for O and 0.9 Å for Sn", "hse06_gap_eV": 2.85, "r2scan_rvv10_gap_without_spin_orbit_coupling_eV": 1.75, "spin_orbit_coupling_included": true, "bare_ionisation_energy_eV": 8.7, "bare_electron_affinity_eV": 5.85}, "film": {"formula": "BiTaO4", "space_group": "Pnna", "lattice_lengths_A": [5.634, 11.756, 4.963], "face": "(010)", "cells_in_the_ending": 1, "outer_planes_before_relaxing": "Bi, O₂ at 1.1 Å, O₂ at 2.3 Å, Ta₂ at 2.9 Å (the cut goes through a plane of Bi₂, and leaves it partly filled, with Bi)", "on_the_relaxed_bare_face": "each element's outermost atom lies at a depth of 0.0 Å for Bi, 0.6 Å for O and 2.3 Å for Ta", "note": "The lattice lengths are the unstrained crystal's, and the bare levels the strained film's.", "hse06_gap_eV": 4.21, "r2scan_rvv10_gap_without_spin_orbit_coupling_eV": 3.47, "spin_orbit_coupling_included": true, "bare_ionisation_energy_eV": 5.66, "bare_electron_affinity_eV": 1.44}, "fit": "1 cell of BiTaO₄(010) on 1 of SnO₂(101), with [001] along [010], in 27.2 Å² and 90 atoms; the film is strained by +1.7% and −4.2% in the plane and +0.8% along its normal", "values": {"valence_offset_eV": 0.35, "conduction_offset_eV": 1.71, "work_of_separation_J_per_m2": 1.04, "shortest_distance_across_A": 2.18, "interface_dipole_eV": -2.7, "alignment": "staggered (type II), with the lower conduction edge in SnO₂ and the higher valence edge in BiTaO₄"}, "standard_errors": {}, "definitions": {"valence_offset_eV": "The film's valence edge less the substrate's.", "conduction_offset_eV": "The film's conduction edge less the substrate's.", "work_of_separation_J_per_m2": "The energy to part the interface into two relaxed slabs, with the film still strained.", "shortest_distance_across_A": "The shortest distance between an atom of the substrate and one of the film.", "interface_dipole_eV": "How far joining raises the film's levels against the substrate's, from where a common vacuum level puts them."}, "search": ["the learned potential PET-MAD, with D3's dispersion, relaxed 32 placings, and has a work of separation of 0.97 J/m² for this one", "SnO₂ ends, before relaxing and in one cell of its face, in O₂, Sn₂ at 0.8 Å, O₂ at 1.6 Å, O₂ at 2.7 Å", "BiTaO₄ ends, before relaxing and in one cell of its face, in Bi, O₂ at 1.1 Å, O₂ at 2.3 Å, Ta₂ at 2.9 Å (the cut goes through a plane of Bi₂, and leaves it partly filled, with Bi)"], "other_endings": [], "bonding": "shortest distance across 2.18 Å (O–Sn, the film's atom first); contacts within 1.17 times their covalent radii and 0.7 Å of both atoms' shortest: O–Sn 7.3 per nm² at 2.18–2.29 Å, Bi–O 7.3 per nm² at 2.22–2.28 Å", "structure": {"cell_A": [[4.752, 0.0, 0.0], [0.0, 5.732, 0.0], [0.0, 0.0, 56.0]], "symbols": "O O Sn Sn O O O O Sn Sn O O O O Sn Sn O O O O Sn Sn O O O O Sn Sn O O O O Sn Sn O O O O Sn Sn O O Bi O O O O Ta Ta O O O O Bi Bi O O O O Ta Ta O O O O Bi Bi O O O O Ta Ta O O O O Bi Bi O O O O Ta Ta O O O O Bi", "substrate_atoms": 42, "positions_from_the_learned_potential_A": [[1.49, 3.85, 7.42], [0.88, 0.99, 7.42], [0.18, 5.09, 8.29], [2.19, 2.23, 8.29], [3.29, 0.51, 8.99], [3.84, 3.38, 8.99], [1.46, 2.03, 10.17], [0.92, 4.89, 10.18], [4.72, 3.22, 10.9], [2.41, 0.36, 10.9], [3.3, 4.43, 11.72], [3.82, 1.57, 11.72], [1.45, 0.23, 12.75], [0.92, 3.1, 12.75], [0.0, 1.44, 13.56], [2.38, 4.3, 13.56], [3.3, 2.64, 14.37], [3.83, 5.51, 14.37], [1.45, 4.17, 15.41], [0.92, 1.31, 15.41], [0.0, 5.38, 16.22], [2.38, 2.51, 16.22], [3.3, 0.85, 17.03], [3.83, 3.71, 17.03], [1.45, 2.38, 18.06], [0.92, 5.25, 18.06], [0.0, 3.58, 18.87], [2.38, 0.72, 18.87], [3.3, 4.79, 19.69], [3.83, 1.92, 19.69], [1.49, 0.6, 20.75], [0.89, 3.48, 20.75], [4.75, 1.8, 21.52], [2.39, 4.64, 21.53], [3.23, 2.94, 22.31], [3.93, 0.06, 22.23], [1.56, 4.57, 23.49], [0.85, 1.71, 23.44], [4.75, 5.69, 24.1], [2.41, 2.78, 24.23], [3.2, 1.06, 24.76], [3.87, 4.05, 24.85], [4.55, 2.05, 48.58], [1.39, 1.06, 47.82], [0.63, 3.82, 47.95], [3.5, 5.47, 46.73], [3.57, 2.46, 46.77], [4.7, 4.17, 46.16], [2.22, 1.19, 46.06], [1.15, 5.41, 45.37], [1.15, 2.6, 45.43], [3.1, 0.98, 44.28], [3.86, 3.81, 44.37], [4.63, 1.94, 43.15], [2.42, 4.81, 43.14], [3.92, 0.05, 41.98], [3.12, 2.91, 41.99], [1.09, 1.36, 40.85], [1.2, 4.23, 40.85], [2.33, 2.6, 40.18], [4.71, 5.47, 40.18], [3.57, 1.35, 39.51], [3.48, 4.21, 39.52], [0.75, 0.05, 38.38], [1.55, 2.92, 38.39], [0.04, 1.96, 37.22], [2.26, 4.83, 37.22], [1.55, 0.99, 36.06], [0.75, 3.86, 36.06], [3.46, 5.4, 34.93], [3.58, 2.53, 34.92], [4.71, 4.16, 34.26], [2.34, 1.3, 34.25], [1.18, 5.42, 33.59], [1.11, 2.56, 33.59], [3.12, 0.98, 32.46], [3.92, 3.85, 32.46], [4.63, 1.94, 31.29], [2.42, 4.81, 31.29], [4.09, 5.67, 30.22], [3.01, 2.82, 30.18], [0.83, 1.71, 28.89], [1.51, 4.56, 28.82], [2.35, 2.74, 28.22], [0.07, 5.68, 28.39], [3.22, 1.12, 27.92], [3.81, 4.07, 27.92], [0.36, 0.14, 26.4], [1.85, 2.96, 26.35], [2.61, 5.29, 26.28]], "relaxed_positions_A": [[1.49, 3.85, 7.42], [0.88, 0.99, 7.42], [0.18, 5.09, 8.29], [2.19, 2.23, 8.29], [3.29, 0.51, 8.99], [3.84, 3.38, 8.99], [1.46, 2.03, 10.17], [0.92, 4.89, 10.18], [4.72, 3.22, 10.9], [2.41, 0.36, 10.9], [3.3, 4.43, 11.72], [3.82, 1.57, 11.72], [1.45, 0.23, 12.75], [0.92, 3.1, 12.75], [0.0, 1.44, 13.56], [2.38, 4.3, 13.56], [3.3, 2.64, 14.37], [3.83, 5.51, 14.37], [1.45, 4.17, 15.41], [0.92, 1.31, 15.41], [0.0, 5.38, 16.22], [2.38, 2.51, 16.22], [3.3, 0.85, 17.03], [3.83, 3.71, 17.03], [1.45, 2.38, 18.06], [0.92, 5.25, 18.06], [0.0, 3.58, 18.87], [2.38, 0.72, 18.87], [3.3, 4.79, 19.69], [3.83, 1.92, 19.69], [1.49, 0.61, 20.75], [0.9, 3.48, 20.74], [4.75, 1.8, 21.52], [2.39, 4.64, 21.53], [3.23, 2.94, 22.3], [3.93, 0.06, 22.23], [1.54, 4.57, 23.48], [0.85, 1.72, 23.43], [4.75, 5.7, 24.11], [2.41, 2.79, 24.23], [3.18, 1.06, 24.74], [3.87, 4.05, 24.83], [4.55, 2.04, 48.56], [1.4, 1.05, 47.8], [0.64, 3.81, 47.93], [3.5, 5.46, 46.71], [3.57, 2.45, 46.75], [4.7, 4.16, 46.14], [2.22, 1.18, 46.05], [1.16, 5.4, 45.36], [1.15, 2.59, 45.41], [3.11, 0.97, 44.26], [3.86, 3.8, 44.35], [4.63, 1.93, 43.13], [2.42, 4.8, 43.13], [3.92, 0.03, 41.97], [3.13, 2.9, 41.97], [1.1, 1.35, 40.83], [1.21, 4.22, 40.84], [2.34, 2.59, 40.16], [4.72, 5.46, 40.17], [3.57, 1.34, 39.5], [3.49, 4.2, 39.5], [0.75, 0.04, 38.37], [1.55, 2.9, 38.37], [0.04, 1.94, 37.21], [2.26, 4.81, 37.2], [1.55, 0.98, 36.04], [0.75, 3.85, 36.04], [3.46, 5.39, 34.91], [3.59, 2.52, 34.91], [4.71, 4.15, 34.24], [2.34, 1.28, 34.24], [1.19, 5.41, 33.57], [1.11, 2.54, 33.57], [3.13, 0.97, 32.44], [3.93, 3.84, 32.44], [4.63, 1.93, 31.28], [2.42, 4.8, 31.27], [4.1, 5.67, 30.2], [3.0, 2.82, 30.16], [0.82, 1.72, 28.87], [1.51, 4.57, 28.78], [2.35, 2.75, 28.2], [0.06, 5.7, 28.36], [3.2, 1.1, 27.89], [3.81, 4.07, 27.89], [0.37, 0.15, 26.36], [1.84, 2.96, 26.33], [2.59, 5.29, 26.25]], "largest_force_eV_per_A": 0.019}, "notes_on_the_results": {"warnings": ["The slab of BiTaO₄ carries a field, by which its levels are put 0.17 eV lower at the interface than in its middle. The values are less sure for that.", "BiTaO₄'s bare levels, and so the dipole, are those of its partly filled plane, and may be far from a real surface's. So may the line-up, where the crystals hardly bond."]}, "run_times": ["structure search with the learned potential PET-MAD and D3 (90 atoms): 279 s on 16 vCPUs (AMD EPYC).", "r²SCAN+rVV10 potentials and edges of a bulk crystal in our DFT code, 2 runs (6 to 24 atoms): 6 s each on 16 vCPUs (AMD EPYC, Intel Xeon).", "HSE06 band edges of a bulk crystal in our DFT code (6 atoms): 5 s on 16 vCPUs (AMD EPYC).", "HSE06 band edges of a bulk crystal in our DFT code (24 atoms): 16 s on 60 vCPUs (AMD EPYC).", "r²SCAN+rVV10 relaxation of a slab in our DFT code, 3 runs (42 to 90 atoms): 34 to 247 s each on 16 vCPUs (AMD EPYC, Intel Xeon).", "r²SCAN+rVV10 single point of a slab in our DFT code, 3 runs (42 to 90 atoms): 15 to 95 s each on 16 vCPUs (AMD EPYC)."]}